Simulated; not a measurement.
{"reaction": "MoOCl4 + Si(OH)2(OSiH3)2 → MoO(OSi(OH)(OSiH3)2)Cl3 + HCl", "site": "Si(OH)2(OSiH3)2 stands for a geminal silanol. The surface is silica.", "what": "Exchange. It breaks Mo–Cl and H–O, and makes Mo–O and H–Cl.", "about": "In area-selective deposition, unwanted growth often starts at a few sites or flaws of the surface that should stay bare. This is one first reaction at such a site, of a precursor, a fragment of one, an inhibitor, a co-reactant or a by-product. The second reactant is a small molecule that stands for one site of a surface, and its other groups only cap the bonds that would go on into the solid. It's free in the gas, so it lacks the solid's stiffness, crowding and neighbouring sites, and a cap that bends round and binds can set a value or a trend. Each molecule is taken as a monomer, though some dimerise, as many of Al's do. The entropies and rates are those of two free molecules, so they don't give a chance of sticking to a surface. The reaction was listed by rule, so the same pair may react faster in another way, and its molecules may never have been made. A complex may be held by a cap, and needn't be the lowest. Formulas show which atoms were joined at the start, and no multiple bonds.", "method": {"program": "PySCF 2.15.1, in Gaussian basis sets with density fitting. Elements beyond Kr have scalar-relativistic core potentials, and lighter ones no relativity.", "search": "The learned potential OrbMol-v2 searched each molecule's shapes, conformers and spins. It sought the path from random guesses with the bonds half made, and by drawing the free molecules together, and followed each saddle down on both sides. Isomers of one complex are taken to interconvert freely.", "structures": "The lowest few forms of each molecule and the lowest path's saddles were relaxed in ωB97X-D3(BJ), in def2-TZVP with def2-SVP on C and H. So were that path's intermediates, and the reactants' complex and the deepest one where the potential binds them by over 34 kJ/mol, in one whole spin. That functional also gave the harmonic vibrations (by finite differences), the dipoles, the Mayer bond orders and the Hirshfeld charges, whose free atoms are spherical, spin-restricted Hartree–Fock ones.", "energies": "Single points on those structures in def2-TZVPD, with no counterpoise correction. ωB97M-V is the main method, and each molecule has the spin that is lowest in it. Open shells are unrestricted, and so is a singlet saddle, pair's complex or molecule with a partly filled d shell, where ωB97X-D3(BJ) finds that lower. Those states were tested for stability only in that functional, from which the others start. The d⁰ molecules of Cr, Ru and Os were tested too, unless a doubt says otherwise, but are taken as open shells only where all four functionals prefer that by 8 kJ/mol or more, since exact exchange favours it. Other singlet molecules are restricted and untested. r²SCAN has no exact exchange, and usually puts barriers too low. Spin–orbit coupling is left out, but for the levels of free O, OH and halogen atoms, which are from separate first-order PBE0 runs in our DFT code.", "thermal_terms": "Ideal gases at 1 bar, of rigid rotors with unscaled harmonic vibrations, each in one conformer. The entropy of modes under about 100 cm⁻¹ is damped by Grimme's formula. All the methods share these terms.", "rates": "Transition-state theory from the free reactants over each saddle, with Eckart's tunnelling. That is in series with their meeting, as hard spheres 5 Å across, and with the products' parting, by detailed balance with such a meeting (or for a single product, with its falling apart at kT/h). They're forward rates, in the limit of high pressure, with any complex in a steady state. An error of 10 kJ/mol changes one eightfold at 300 °C. The shared entropies' error can be tenfold too, and isn't in the spread."}, "known_errors": ["Against measurements on small molecules, ωB97M-V missed three of our five marks. Its reaction enthalpies are off by 7 kJ/mol on average (8%) in 27 cases with no transition metal, which passed, and by 20 (24%) in 14 with one, which missed. Its 16 rates of abstraction are off threefold on average, which passed. Its 12 other rates are off twentyfold, and their changes between like cases by 106%, which missed. The worst are its only two of transition metals: Ti(NMe2)4 with NH3 is ten million times too slow, for no known reason, and Fe(CO)4 with H2, which changes spin, 20,000 times too fast. Its 20 activation energies are off by 7 kJ/mol (42%), which missed. In that order CCSD(T), which lacks that Ti case, is off by 6%, 16%, elevenfold, eightfold and 21%. Four more cases have no calculated rate. Nearly all the rates are of silanes and germanes, and none is of Mo, W, Ru, Rh or Ir, nor of an exchange between centres, a silylation, an addition to an oxo or a transfer of O.", "In 47 random cases with a rate, most of them small, a separate search from other random starts gave one over ten times higher in 1 (2%), by 300,000 times, and over ten times lower in 2.", "DFT refines only the potential's lowest saddle for a stage, unless that fails. ", "No site's model was checked against a measurement on a surface. So a small difference between two sites may be chance."], "molecules": {"MoOCl4": {"spin": "singlet", "reacting_bonds": ["Mo–Cl 2.27 Å, order 1.09"], "charges_e": ["Mo +0.82"], "dipole_D": 0.01, "symmetry_number": 4}, "Si(OH)2(OSiH3)2": {"spin": "singlet", "reacting_bonds": ["H–O 0.96 Å, order 0.93"], "dipole_D": 1.16, "symmetry_number": 1}, "MoO(OSi(OH)(OSiH3)2)Cl3": {"spin": "singlet", "reacting_bonds": ["Mo–O 1.85 Å, order 1.05"], "charges_e": ["Mo +0.88"], "dipole_D": 2.68, "symmetry_number": 1}, "HCl": {"spin": "singlet", "reacting_bonds": ["H–Cl 1.28 Å, order 0.99"], "dipole_D": 1.26, "symmetry_number": 1}}, "reaction_enthalpy_at_298_K_kJ_mol": {"ωB97M-V": -43.2, "PW6B95-D3(BJ)": -41.5, "PBE0-D3(BJ)": -31.6, "r²SCAN-D4": -29.8, "range": "13.4 kJ/mol, 37% of their mean size", "signs": "agree"}, "of_which_zero_point_kJ_mol": -6.6, "reaction_entropy_at_298_K_J_mol_K": -63.2, "ωB97M-V_reaction_free_energy_at_1_bar_kJ_mol": {"100 °C": -19.7, "200 °C": -13.6, "300 °C": -7.7, "400 °C": -1.8}, "paths": [{"whole_spin": "singlet", "tries": 224, "path": "The lowest found. A lower one may exist.", "stages": [{"saddle_between": "the reactants' complex and the products' complex, by descents on the potential, whose saddle is like this one", "imaginary_mode_cm-1": "890i", "enthalpy_over_the_free_reactants_at_298_K_kJ_mol": {"ωB97M-V": 2.4, "PW6B95-D3(BJ)": -0.7, "PBE0-D3(BJ)": 0.3, "r²SCAN-D4": -1.6, "range": "4.0 kJ/mol, of values near zero", "signs": "too near zero to tell"}, "of_which_zero_point_kJ_mol": -7.5, "entropy_at_298_K_J_mol_K": -210.2, "parting": ["Mo–Cl 2.74 Å, order 0.53", "H–O 1.22 Å, order 0.37"], "forming": ["Mo–O 2.01 Å, order 0.60", "H–Cl 1.54 Å, order 0.54"], "charge_on_the_first_reactants_atoms_e": 0.05, "structure_Å": "Mo 0.00 0.00 0.00; Cl -0.32 -1.46 1.76; Cl -1.87 -1.60 -1.20; Cl -0.21 1.16 -1.93; Cl 1.61 -1.32 -0.81; O 0.82 1.13 0.85; O -3.79 2.11 1.40; H -3.49 2.97 1.10; Si -2.69 0.99 1.78; O -1.91 0.54 0.37; H -2.28 -0.39 -0.34; O -1.54 1.57 2.74; Si -0.66 1.17 4.08; H -1.23 -0.05 4.71; H -0.74 2.31 5.03; H 0.75 0.95 3.69; O -3.46 -0.26 2.38; Si -3.67 -1.87 2.70; H -2.74 -2.28 3.77; H -3.44 -2.65 1.46; H -5.07 -2.04 3.16"}], "lowest_complexes_found": [{"what": "the reactants' complex", "enthalpy_over_the_free_reactants_at_298_K_kJ_mol": {"ωB97M-V": -70.9, "PW6B95-D3(BJ)": -74.2, "PBE0-D3(BJ)": -66.0, "r²SCAN-D4": -62.8, "range": "11.4 kJ/mol, 17% of their mean size", "signs": "agree"}, "entropy_at_298_K_J_mol_K": -194.6, "parting": ["Mo–Cl 2.30 Å, order 1.05", "H–O 0.97 Å, order 0.90"], "forming": ["Mo–O 2.40 Å, order 0.21", "H–Cl 2.63 Å, order 0.00"], "charge_on_the_first_reactants_atoms_e": 0.0}]}], "rates": {"°C": [100, 200, 300, 400], "log10_rate_constant_cm3_per_molecule_and_s": {"ωB97M-V": [-17.6, -17.4, -17.3, -17.1], "PW6B95-D3(BJ)": [-17.3, -17.2, -17.1, -17.0], "PBE0-D3(BJ)": [-17.4, -17.3, -17.1, -17.0], "r²SCAN-D4": [-17.3, -17.2, -17.1, -17.0], "range": [0.3, 0.2, 0.2, 0.1]}, "ωB97M-V_log10_chance_per_collision": [-8.0, -7.8, -7.7, -7.6], "ωB97M-V_limited_at_300_°C_by": "a saddle", "ωB97M-V_tunnelling_factor_at_the_highest_saddle": [1.4, 1.2, 1.2, 1.1]}, "doubts": ["Some of these results are doubtful; see the notes after them."], "notes_on_the_results": {"doubts": ["In the product the new group has bent back and binds the metal again (Mo–O 2.52 Å, order 0.15), which lowers its enthalpy and entropy. A surface may not allow that, unless it's by a neighbouring group of the site itself."]}, "run_times": ["search over shapes, conformers and spins, with the learned potential OrbMol-v2, 4 runs (2 to 19 atoms): 10 to 161 s each on 4 vCPUs (AMD EPYC, Intel Xeon).", "ωB97X-D3(BJ) relaxations and vibrations, and single points in four functionals, in PySCF, 2 runs (6 to 15 atoms): 326 to 1,181 s each on 8 vCPUs (AMD EPYC).", "ωB97X-D3(BJ) relaxations and vibrations, and single points in four functionals, in PySCF (19 atoms): 3,342 s on 32 vCPUs (Intel Xeon).", "ωB97X-D3(BJ) relaxations and vibrations, and single points in four functionals, in PySCF (2 atoms): 8 s on 4 vCPUs (AMD EPYC).", "search for a reaction's path, with the learned potential OrbMol-v2, 2 runs (21 atoms): 467 to 1,081 s each on 16 vCPUs (AMD EPYC, Intel Xeon).", "ωB97X-D3(BJ) saddle search and vibrations, and single points in four functionals, in PySCF (21 atoms): 2,476 s on 32 vCPUs (Intel Xeon).", "ωB97X-D3(BJ) relaxation of a complex, its vibrations, and single points in four functionals, in PySCF (21 atoms): 3,278 s on 32 vCPUs (AMD EPYC)."]}